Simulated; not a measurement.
{"property": "how strain changes a point defect's energies", "host": "rutile SnO2", "formula": "SnO2", "defect": "an interstitial H", "symbol": "H_i", "method": "Plane-wave PAW DFT, in a supercell of 120 sites with one k-point away from Γ, Gaussian smearing of 0.01 eV and no symmetry, at 0 K and without vibrations, dispersion or spin–orbit coupling. Each charge starts from its own lowest site, structure and spin, which a search of many sites, rebonded shapes and random moves had found in r²SCAN and HSE06, without strain and with an older build. HSE06 relaxed the atoms to 0.005 eV/Å without strain, and to 0.01 at each strain of the series. DD-r²SCAN and r²SCAN each moved the atoms again, without strain. Each method has its own lattice and elastic constants, and its cutoff's middle is 510 eV in HSE06, 570 eV in DD-r²SCAN and 570 eV in r²SCAN. DD-r²SCAN is a dielectric-dependent global hybrid on r²SCAN, whose 24.3% of exact exchange is the inverse of r²SCAN's optical permittivity. G₀W₀ gives only the slope of the host's gap, on r²SCAN's orbitals and lattice and among 4×4×4 k-points, and warned that its gap or screening isn't converged. Each relaxed cell was searched for lower electronic states. A strained one starts from the unstrained structure and magnetic order, so another form may come lower under strain. Dipoles come from the stress less the perfect supercell's, averaged over the defect's own symmetry. Charged formation energies have Kumagai and Oba's correction, with r²SCAN's static permittivity and its slope in the strain. Their dipoles take the band edge's own slope, in place of the program's estimated offset.", "known_error": "Against measurements, and as a share of their mean size, HSE06 missed the volumes of 12 dopants in Si, Ge, GaAs and diamond by 20% on average, the pressure shifts of 16 levels in Si, Ge, GaAs and InP by 19%, and the traceless dipoles of 6 defects in Si and diamond by 26%, with every clear sign right. Most of those levels' shifts are largely the band's own. No other host was checked, and so no oxide or nitride.", "definitions": "Strain and stress are positive in tension. The conventional cell's a lies along x and its b in the plane of x and y, and tensors are listed as xx, yy, zz, yz, xz and xy. The elastic dipole is minus the formation energy's slope in the strain, with the atoms' chemical potentials fixed. The relaxation volume is that energy's slope in the pressure, where 1 Å³ is 6.24 meV/GPa. It's the crystal's change of volume at a fixed number of sites. An atom's listed neighbours are only its nearest, and may leave out bonds that are over about a tenth longer. A charged defect's values depend on where its electrons go, and have the Fermi level tied to the valence band's top unless they name the conduction band. Where a strain splits either edge, dipoles and slopes take its mean, while the series takes the highest valence state and the lowest conduction one. Under biaxial strain the crystal is a film on the named plane with a free face, and under uniaxial stress a bar along the named direction with free sides, both by linear elasticity. Slopes are for the printed orientation under each equivalent plane or direction. The series takes at each sign the one that lowers the energy most, as if the defect could turn. The values hold only for the printed form and its copies under the host's symmetry. Any form on an unlike site or along an unlike bond wasn't strained, though it can lie close in energy and have slopes of the other sign.", "notes": [], "host_crystal": {"space_group": "P4_2/mnm", "a_b_c_Å": {"HSE06": [4.755, 4.755, 3.188], "DD-r²SCAN": [4.721, 4.721, 3.172], "r²SCAN": [4.76, 4.76, 3.201]}, "volume_per_atom_Å3": {"HSE06": 12.01, "DD-r²SCAN": 11.78, "r²SCAN": 12.08}, "bulk_modulus_GPa": {"HSE06": 206, "DD-r²SCAN": 227, "r²SCAN": 203}, "elastic_constants_in_HSE06_GPa": {"C11": 259, "C12": 173, "C13": 155, "C33": 454, "C44": 101, "C66": 206}, "band_gap_eV": {"HSE06": 2.94, "DD-r²SCAN": 4.32, "r²SCAN": 1.78}, "gap_under_pressure_meV_per_GPa": {"HSE06": 55.0, "DD-r²SCAN": 53.7, "r²SCAN": 53.5, "G₀W₀": 69.0}, "dipole_to_add_per_unit_charge_for_the_conduction_band_in_HSE06_eV": [10.5, 10.5, 15.2, 0.0, 0.0, 0.0]}, "states": [{"charge": 1, "net_spin_μB": 0, "structure_in_HSE06": {"point_group_within_0.1_Å": "m", "in_words": "One H lies between the sites, with 1 O at 0.98 Å.", "nearest_atoms_Å": ["H 0.00 0.00 0.00", "O 0.62 -0.76 0.00"]}, "Bader_charges_and_volumes_in_HSE06": "H +0.62 e and 1.5 Å³; the perfect host's O -1.32 e and 13.1 Å³; the perfect host's Sn +2.64 e and 9.8 Å³", "elastic_dipole_eV": {"HSE06": [4.4, 0.9, 2.9, 0.0, 0.0, 5.2], "DD-r²SCAN": [4.6, 0.8, 3.0, 0.0, 0.0, 5.2], "r²SCAN": [4.4, 0.6, 2.9, 0.0, 0.0, 5.0]}, "relaxation_volume_Å3": {"HSE06": 2.1, "DD-r²SCAN": 1.9, "r²SCAN": 2.0}, "relaxation_volume_with_the_Fermi_level_at_the_conduction_band_Å3": {"HSE06": 10.9, "DD-r²SCAN": 10.6, "r²SCAN": 10.6}, "slopes_of_the_formation_energy": {"meV_per_%_of_biaxial_strain": {"(0 0 1)": {"HSE06": -33, "DD-r²SCAN": -33, "r²SCAN": -30}}, "meV_per_%_of_strain_under_uniaxial_stress": {"[1 0 0]": {"HSE06": -35, "DD-r²SCAN": -36, "r²SCAN": -36}, "[0 1 0]": {"HSE06": 21, "DD-r²SCAN": 23, "r²SCAN": 24}}}}], "agreement_of_the_methods": "Each of the defect's volumes and slopes has 3 methods. Of the 5 that aren't close to zero, they agree on every sign, and their range is a median 7% of the largest size.", "series_in_HSE06": {"hydrostatic_pressure": {"volume_change_%": [-1.5, 0.0, 1.5], "pressure_GPa": [3.22, 0.0, -2.96], "band_gap_eV": [3.117, 2.944, 2.778], "charge_+1": {"change_in_formation_energy_meV": [40, 0, -41], "the_same_at_the_conduction_band_meV": [212, 0, -207], "mean_distance_from_H_to_its_1_nearest_O_Å": [0.981, 0.98, 0.979]}}, "biaxial_strain_on_(0 0 1)": {"strain_%": [-2.0, -1.0, 0.0, 1.0, 2.0], "stress_GPa": [-6.99, -3.38, 0.0, 3.14, 6.02], "volume_change_per_unit_strain": 1.32, "band_gap_eV": [3.184, 3.058, 2.944, 2.844, 2.76], "rise_of_the_valence_top_beyond_its_mean_slope_meV": [-8, -2, 0, -2, -9], "charge_+1": {"change_in_formation_energy_meV": [55, 30, 0, -36, -77], "the_same_at_the_conduction_band_meV": [295, 144, 0, -136, -261], "mean_distance_from_H_to_its_1_nearest_O_Å": [0.982, 0.981, 0.98, 0.978, 0.978]}}, "uniaxial_stress_along_[1 0 0]_unless_another_is_named": {"strain_%": [-1.0, 0.0, 1.0], "stress_GPa": [-1.34, 0.0, 1.36], "volume_change_per_unit_strain": 0.27, "band_gap_eV": [2.968, 2.944, 2.923], "charge_+1": {"direction": ["[0 1 0]", null, "[1 0 0]"], "change_in_formation_energy_meV": [-25, 0, -37], "the_same_at_the_conduction_band_meV": [-1, 0, -58], "mean_distance_from_H_to_its_1_nearest_O_Å": [0.982, 0.98, 0.981]}}}, "run_times": ["HSE06 relaxation and search for lower states of the perfect supercell, in the DFT code (120 atoms): 27 s on one H200.", "HSE06 relaxation and search for lower states, in the DFT code (121 atoms): 24 s on one H200.", "HSE06 relaxations and searches for lower states under strain of the perfect supercell, in the DFT code, 3 runs (120 atoms): 38 to 43 s each on one H200.", "HSE06 relaxations and searches for lower states under strain of the perfect supercell, in the DFT code (120 atoms): 67 s on one H100.", "HSE06 relaxations and searches for lower states under strain, in the DFT code (121 atoms): 142 s on one H100.", "DD-r²SCAN relaxation and search for lower states of the perfect supercell, in the DFT code (120 atoms): 31 s on one H200.", "DD-r²SCAN relaxation and search for lower states, in the DFT code (121 atoms): 39 s on one H200.", "r²SCAN relaxation and search for lower states of the perfect supercell, in the DFT code (120 atoms): 69 s on 8 vCPUs (AMD EPYC).", "r²SCAN relaxation and search for lower states, in the DFT code (121 atoms): 75 s on 8 vCPUs (AMD EPYC)."]}